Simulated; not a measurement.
{"series": "Core-level shifts of Cu in zinc-blende GaAs", "what_changes": "its site, its partner and the charge", "about": "These values are gathered from the members' own records, and the series may have further members that aren't given here. A pair of members is compared in the methods that have both. The methods disagree on it if two put it in opposite orders, each by more than any stated margin, and it's otherwise too close to tell if one is within that margin. Signs are counted likewise. A percentage is null where the mean size is within the margin. Agreement between methods doesn't show that they're right.", "quantities": [{"quantity": "its Cu 2p shift, against the line of Cu_Ga(-2) in the same crystal, in eV", "methods_and_checks": ["Each is a ΔSCF shift in VASP, with a whole core hole, on r²SCAN's structure in a cell of 216 sites, and is positive for a higher binding energy. A small v is a vacancy. This method missed its lab check: r²SCAN's shifts of hosts' atoms were a mean 56% off those measured for the same bonds at surfaces, at interfaces and in films, mostly too large at charged defects and too small at neutral ones, and its shifts of guests were 89% off. That of Si–H in silicon had the wrong sign, and no metal's line was checked. With one k-point, atoms that should be alike beside a deep defect in silicon can differ in their places and shifts, and the most shifted of them is the one given. This host's narrow gap probably gives it the same error."], "members": [{"member": "As_Ga–Cu_Ga(0)", "note": "The Cu has 4 As at 2.32 to 2.36 Å.", "r²SCAN": 0.71, "HSE06": 0.69, "PBEsol": 0.66}, {"member": "B_Ga–Cu_Ga(-2)", "note": "The Cu has 4 As at 2.36 to 2.38 Å.", "r²SCAN": -0.01, "HSE06": -0.01, "PBEsol": -0.01}, {"member": "Cu_Ga–Ga_As(-2)", "note": "The Cu has 3 As at 2.33 Å and 1 Ga at 2.66 Å. With the hole the far atoms feel only part of the charge that they do of a hole in the perfect crystal (72% in PBEsol). So some charge may have fallen towards that hole, or another final state may lie close by, and this shift is less sure.", "r²SCAN": 0.61, "HSE06": 0.65, "PBEsol": 0.48}, {"member": "Cu_Ga–H_i(-1)", "note": "The Cu has 1 H at 1.72 Å and 3 As at 2.32 Å.", "r²SCAN": 0.64, "HSE06": 0.66, "PBEsol": 0.57}, {"member": "Cu_Ga–Li_i(-1)", "note": "The Cu has 4 As at 2.32 to 2.42 Å and 1 Li at 2.38 Å.", "r²SCAN": 0.49, "HSE06": 0.52, "PBEsol": 0.44}, {"member": "Cu_Ga–N_As(-2)", "note": "The Cu has 1 N at 2.10 Å and 3 As at 2.46 to 2.47 Å.", "r²SCAN": -0.27, "HSE06": -0.27, "PBEsol": -0.3}, {"member": "Cu_Ga–O_As(-1)", "note": "The Cu has 3 As at 2.30 Å.", "r²SCAN": 0.4, "HSE06": 0.45, "PBEsol": 0.32}, {"member": "Cu_Ga–S_As(-1)", "note": "The Cu has 1 S at 2.35 Å and 3 As at 2.37 Å.", "r²SCAN": 0.27, "HSE06": 0.29, "PBEsol": 0.24}, {"member": "Cu_Ga–Se_As(-1)", "note": "The Cu has 3 As at 2.35 Å and 1 Se at 2.46 Å.", "r²SCAN": 0.27, "HSE06": 0.29, "PBEsol": 0.24}, {"member": "Cu_Ga–Si_Ga(-1)", "note": "The Cu has 4 As at 2.35 to 2.37 Å.", "r²SCAN": 0.29, "HSE06": 0.3, "PBEsol": 0.27}, {"member": "Cu_Ga–Sn_Ga(-1)", "note": "The Cu has 4 As at 2.35 Å.", "r²SCAN": 0.32, "HSE06": 0.32, "PBEsol": 0.3}, {"member": "Cu_Ga–Te_As(-1)", "note": "The Cu has 3 As at 2.34 Å and 1 Te at 2.56 Å.", "r²SCAN": 0.39, "HSE06": 0.41, "PBEsol": 0.35}, {"member": "Cu_Ga–v_As(+1)", "note": "The Cu has 3 As at 2.30 Å.", "r²SCAN": 0.88, "HSE06": 0.93, "PBEsol": 0.77}, {"member": "Cu_Ga–v_As(-1)", "note": "The Cu has 3 As at 2.30 to 2.31 Å.", "r²SCAN": 0.41, "HSE06": 0.46, "PBEsol": 0.31}, {"member": "Cu_i(+1)", "note": "The Cu has 4 As at 2.50 to 2.51 Å and 6 Ga at 2.87 to 2.89 Å.", "r²SCAN": 1.71, "HSE06": 1.82, "PBEsol": 1.5}], "agreement": {"margin": 0.1, "all methods": {"on_each_member's_sign": {"agree": 14, "disagree": 0, "too_close_to_tell": 1}, "on_each_pair's_order": {"agree": 79, "disagree": 0, "too_close_to_tell": 26}}, "HSE06 against r²SCAN": {"on_each_member's_sign": {"agree": 14, "disagree": 0, "too_close_to_tell": 1}, "on_each_pair's_order": {"agree": 86, "disagree": 0, "too_close_to_tell": 19}, "mean_difference": 0.0267, "mean_absolute_difference_as_percent_of_the_mean_size": 5.7, "mean_absolute_difference_in_changes_between_members_as_percent_of_their_mean_size": 7.3}, "PBEsol against r²SCAN": {"on_each_member's_sign": {"agree": 14, "disagree": 0, "too_close_to_tell": 1}, "on_each_pair's_order": {"agree": 79, "disagree": 0, "too_close_to_tell": 26}, "mean_difference": -0.0647, "mean_absolute_difference_as_percent_of_the_mean_size": 12.6, "mean_absolute_difference_in_changes_between_members_as_percent_of_their_mean_size": 12.8}}}]}